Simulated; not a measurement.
{"material": "P2/c InTaO₄(010) on C2/m ZnV₂O₆(001)", "family": "junctions of semiconductors and insulators", "design": {"substrate": "ZnV2O6", "film": "InTaO4", "fit": 1}, "method": "One abrupt interface between two stoichiometric slabs in vacuum, at 0 K, with the film strained to the substrate. Indices are on the axes of each space group's standard setting. Each crystal was relaxed beforehand in r²SCAN+rVV10 in VASP. The learned potential PET-MAD ranked its faces and endings, and with D3 chose the arrangement, and but for magnetic metals and some other magnets set the film's thinning and inner displacements and each slab's far face, which DFT holds as they are. r²SCAN+rVV10 in our DFT code (PAW, 480 eV, dipole correction) relaxed up to 6 Å on each side of the interface, and the same atoms of each slab alone, for up to three pairs of endings. The values are those of the pair with the highest work of separation less the cost of its two cuts, which is the potential's less what the bare slabs gain in DFT. Band edges are those of the unstrained bulk crystals in HSE06, plus any spin–orbit shift from r²SCAN in VASP, lined up by the atoms' potentials in each slab's middle, and followed to the interface along any field there.", "check_against_measurements": {"summary": "The valence offsets were compared with published measurements on 103 pairs, whatever face was measured, and the conduction offsets on 40, many of them derived from measured gaps. They were 0.91 and 0.93 eV off (root mean square). Half of the valence offsets were within 0.38 eV, but 19 missed by over 1 eV, and the worst by 3.9 eV. Sorted afterwards, those with a face that is said to be made neutral by a partly filled plane, or with a warning of a field, did no better than predicting no change, and those with a gap of over 6 eV were about 1.2 eV off. The work and the dipole are unchecked. About a fifth of the library was added after this comparison: most of its magnets, ordered alloys and semimetals, every crystal of over 24 atoms, and those with Pr, Nd or a noble gas.", "properties": {"valence offset": {"bar": "missed, with a mean error in a change of 0.92 eV, against a bar of 0.35 and 1.76 for predicting no change", "least_change_taken_as_resolved": "0.95 eV"}, "conduction offset": {"bar": "missed, with a mean error in a change of 0.70 eV, against a bar of 0.35 and 1.42 for predicting no change", "least_change_taken_as_resolved": "0.95 eV"}}}, "known_limit": "Our DFT code often warns that a k-mesh, which is shifted off Γ, lacks the crystal's symmetry. For 107 bulk crystals with that warning, the HSE06 gaps were within 0.1 eV of VASP's. Its effect on the slabs is untested.", "warnings": ["Nothing tests how far the two crystals would react in time, or whether this interface could be grown. Other faces, endings or oxygen contents can give very different values."], "substrate": {"formula": "ZnV2O6", "space_group": "C2/m", "lattice_lengths_A": [9.21, 3.495, 6.505], "face": "(001)", "cells_in_the_ending": 1, "outer_planes_before_relaxing": "O, V at 0.5 Å, O at 0.9 Å, O at 2.0 Å", "on_the_relaxed_bare_face": "each element's outermost atom lies at a depth of 0.0 Å for O, 0.6 Å for V and 2.8 Å for Zn", "hse06_gap_eV": 3.58, "r2scan_rvv10_gap_without_spin_orbit_coupling_eV": 2.41, "spin_orbit_coupling_included": true, "bare_ionisation_energy_eV": 7.68, "bare_electron_affinity_eV": 4.1}, "film": {"formula": "InTaO4", "space_group": "P2/c", "lattice_lengths_A": [4.837, 5.782, 5.162], "face": "(010)", "cells_in_the_ending": 1, "outer_planes_before_relaxing": "O₂, In at 0.3 Å, Ta at 1.2 Å, O₂ at 1.6 Å", "on_the_relaxed_bare_face": "each element's outermost atom lies at a depth of 0.0 Å for O, 0.4 Å for In and 1.2 Å for Ta", "note": "The lattice lengths are the unstrained crystal's, and the bare levels the strained film's.", "hse06_gap_eV": 5.36, "r2scan_rvv10_gap_without_spin_orbit_coupling_eV": 4.31, "spin_orbit_coupling_included": true, "bare_ionisation_energy_eV": 7.75, "bare_electron_affinity_eV": 2.4}, "fit": "2 cells of InTaO₄(010) on 3 of ZnV₂O₆(001), with [10-1] along [1-30], in 48.3 Å² and 204 atoms; the film is strained by +1.8% and −5.0% in the plane and +2.2% along its normal", "values": {"valence_offset_eV": -0.81, "conduction_offset_eV": 0.97, "work_of_separation_J_per_m2": 1.09, "shortest_distance_across_A": 1.98, "interface_dipole_eV": -0.74, "alignment": "straddling (type I), with the lower conduction edge in ZnV₂O₆ and the higher valence edge in ZnV₂O₆"}, "standard_errors": {}, "definitions": {"valence_offset_eV": "The film's valence edge less the substrate's.", "conduction_offset_eV": "The film's conduction edge less the substrate's.", "work_of_separation_J_per_m2": "The energy to part the interface into two relaxed slabs, with the film still strained.", "shortest_distance_across_A": "The shortest distance between an atom of the substrate and one of the film.", "interface_dipole_eV": "How far joining raises the film's levels against the substrate's, from where a common vacuum level puts them."}, "search": ["the learned potential PET-MAD, with D3's dispersion, relaxed 32 placings, and has a work of separation of 1.05 J/m² for this one", "ZnV₂O₆ ends, before relaxing and in one cell of its face, in O, V at 0.5 Å, O at 0.9 Å, O at 2.0 Å", "InTaO₄ ends, before relaxing and in one cell of its face, in O₂, In at 0.3 Å, Ta at 1.2 Å, O₂ at 1.6 Å"], "other_endings": [], "bonding": "shortest distance across 1.98 Å (O–V, the film's atom first); contacts within 1.17 times their covalent radii and 0.7 Å of both atoms' shortest: O–V 4.1 per nm² at 1.98–2.10 Å, In–O 4.1 per nm² at 2.09–2.16 Å", "structure": {"cell_A": [[-5.243, -4.605, 0.0], [5.243, -4.605, 0.0], [0.0, 0.0, 60.48]], "symbols": "O V O O Zn O O V O O V O O Zn O O V O O V O O Zn O O V O O V O O Zn O O V O O V O O Zn O O V O O V O O Zn O O V O O V O O Zn O O V O O V O O Zn O O V O O V O O Zn O O V O O V O O Zn O O V O O V O O Zn O O V O O V O O Zn O O V O O O In Ta O O O O Ta In O O O O In Ta O O O O Ta In O O O O In Ta O O O O Ta In O O O O In Ta O O O O Ta In O O O O In Ta O O O O Ta In O O O O In Ta O O O O Ta In O O O O In Ta O O O O Ta In O O O O In Ta O O O O Ta In O O", "substrate_atoms": 108, "positions_from_the_learned_potential_A": [[0.0, -1.16, 6.57], [3.5, -5.54, 7.2], [0.0, -3.98, 7.69], [-1.74, -1.86, 8.59], [-0.0, -2.94, 9.34], [-1.75, -4.14, 10.01], [0.0, -2.0, 11.04], [0.0, -0.36, 11.45], [3.5, -4.72, 11.98], [-1.75, -3.31, 12.74], [-0.0, -3.06, 13.25], [0.0, -1.41, 13.64], [0.0, -3.88, 14.71], [-0.0, -0.45, 15.35], [-1.75, -1.63, 16.0], [-1.75, -4.1, 17.07], [-1.75, -2.45, 17.46], [-0.0, -2.2, 17.97], [3.5, -5.39, 18.73], [-0.0, -0.53, 19.25], [-1.75, -3.49, 19.64], [0.0, -1.35, 20.7], [-1.75, -2.53, 21.35], [-0.0, -3.71, 22.0], [-1.75, -1.57, 23.06], [0.0, -4.53, 23.45], [-1.75, -4.27, 23.97], [0.01, -2.9, 24.84], [-1.78, -2.63, 25.3], [3.45, -5.6, 25.67], [-1.94, -3.42, 26.73], [0.45, -4.77, 27.25], [0.03, -1.14, 27.8], [0.02, -3.79, 28.76], [-0.08, -2.18, 29.14], [-1.59, -1.89, 29.85], [-1.75, -5.77, 6.57], [-3.49, -5.54, 7.2], [3.5, -3.98, 7.69], [1.75, -1.86, 8.59], [-1.75, -7.54, 9.34], [1.75, -4.14, 10.01], [-1.75, -6.6, 11.04], [-1.75, -4.96, 11.45], [-3.5, -4.72, 11.98], [1.75, -3.31, 12.74], [-1.75, -7.66, 13.25], [-1.75, -6.01, 13.64], [3.5, -3.88, 14.71], [-1.75, -5.06, 15.35], [1.75, -1.63, 16.0], [1.75, -4.1, 17.07], [1.75, -2.45, 17.46], [-1.75, -6.8, 17.97], [-3.5, -5.39, 18.73], [-1.75, -5.13, 19.25], [1.75, -3.49, 19.64], [-1.75, -5.96, 20.7], [1.75, -2.53, 21.35], [3.5, -3.71, 22.0], [1.75, -1.57, 23.06], [3.5, -4.53, 23.45], [1.75, -4.27, 23.97], [-1.73, -7.45, 24.68], [1.77, -2.61, 25.25], [-3.44, -5.6, 25.65], [1.95, -3.44, 26.7], [3.6, -4.6, 27.43], [-2.02, -5.72, 28.51], [3.45, -3.59, 29.21], [-1.79, -6.68, 29.82], [1.28, -1.79, 30.18], [1.75, -5.77, 6.57], [0.0, -5.54, 7.2], [-3.49, -3.98, 7.69], [0.0, -6.47, 8.59], [1.75, -7.54, 9.34], [0.0, -8.75, 10.01], [1.75, -6.6, 11.04], [1.75, -4.96, 11.45], [-0.0, -4.72, 11.98], [0.0, -7.92, 12.74], [1.75, -7.66, 13.25], [1.75, -6.01, 13.64], [-3.5, -3.88, 14.71], [1.75, -5.06, 15.35], [-0.0, -6.23, 16.0], [-0.0, -8.7, 17.07], [0.0, -7.06, 17.46], [1.75, -6.8, 17.97], [0.0, -5.39, 18.73], [1.75, -5.13, 19.25], [0.0, -8.09, 19.64], [1.75, -5.96, 20.7], [0.0, -7.13, 21.35], [-3.5, -3.71, 22.0], [-0.0, -6.17, 23.06], [-3.5, -4.53, 23.45], [0.0, -8.88, 23.97], [1.73, -7.47, 24.7], [-0.01, -7.24, 25.24], [0.0, -5.58, 25.62], [-0.03, -7.98, 26.71], [-3.45, -4.69, 27.44], [1.84, -5.83, 28.22], [-3.61, -3.68, 29.18], [1.81, -6.74, 29.64], [0.04, -6.36, 30.23], [1.77, -4.33, 53.91], [-0.22, -2.13, 53.91], [3.4, -5.53, 53.46], [0.78, -3.23, 52.75], [4.42, -4.27, 52.25], [2.38, -2.19, 52.24], [-0.21, -2.21, 51.09], [1.76, -4.25, 51.09], [3.4, -3.23, 50.66], [0.78, -5.54, 49.75], [-2.64, -6.65, 49.44], [4.2, -4.42, 49.44], [1.57, -4.42, 48.01], [-0.02, -2.05, 48.01], [3.4, -5.53, 47.74], [0.78, -3.23, 46.77], [4.37, -4.25, 46.38], [2.43, -2.21, 46.38], [-0.19, -2.21, 45.19], [1.75, -4.25, 45.18], [3.4, -3.23, 44.79], [0.78, -5.54, 43.82], [-2.64, -6.65, 43.55], [4.2, -4.42, 43.55], [1.57, -4.42, 42.1], [-0.02, -2.05, 42.1], [3.4, -5.53, 41.83], [0.78, -3.23, 40.86], [4.37, -4.25, 40.47], [2.43, -2.21, 40.47], [-0.19, -2.21, 39.28], [1.75, -4.25, 39.27], [3.4, -3.23, 38.88], [0.78, -5.54, 37.91], [-2.64, -6.65, 37.64], [4.2, -4.42, 37.64], [1.54, -4.43, 36.15], [-0.02, -2.05, 36.2], [3.39, -5.54, 35.98], [0.75, -3.21, 34.94], [4.38, -4.28, 34.65], [2.41, -2.24, 34.54], [-0.22, -2.15, 33.35], [1.7, -4.2, 33.22], [3.5, -3.42, 33.01], [0.41, -5.45, 32.15], [-2.21, -6.64, 31.75], [4.46, -4.47, 31.88], [-3.47, -4.33, 53.91], [-0.22, -6.73, 53.91], [-1.84, -5.53, 53.46], [0.78, -7.84, 52.75], [-0.82, -4.27, 52.25], [2.38, -6.8, 52.24], [-0.21, -6.82, 51.09], [-3.49, -4.25, 51.09], [-1.85, -3.23, 50.66], [0.78, -0.93, 49.75], [2.6, -6.65, 49.44], [-1.05, -4.42, 49.44], [-3.67, -4.42, 48.01], [-0.02, -6.65, 48.01], [-1.85, -5.53, 47.74], [0.78, -7.84, 46.77], [-0.87, -4.25, 46.38], [2.43, -6.82, 46.38], [-0.19, -6.82, 45.19], [-3.5, -4.25, 45.18], [-1.84, -3.23, 44.79], [0.78, -0.93, 43.82], [2.6, -6.65, 43.55], [-1.05, -4.42, 43.55], [-3.67, -4.42, 42.1], [-0.02, -6.65, 42.1], [-1.85, -5.53, 41.83], [0.78, -7.84, 40.86], [-0.87, -4.25, 40.47], [2.43, -6.82, 40.47], [-0.19, -6.82, 39.28], [-3.5, -4.25, 39.27], [-1.84, -3.23, 38.88], [0.78, -0.93, 37.91], [2.6, -6.65, 37.64], [-1.05, -4.42, 37.64], [-3.64, -4.43, 36.22], [-0.02, -6.67, 36.25], [-1.83, -5.54, 35.87], [0.79, -7.83, 35.01], [-0.89, -4.23, 34.5], [2.41, -6.76, 34.59], [-0.21, -6.83, 33.52], [-3.45, -4.25, 33.4], [-1.95, -3.05, 32.91], [1.0, -1.02, 32.09], [2.16, -6.66, 31.72], [-1.12, -4.14, 31.68]], "relaxed_positions_A": [[0.0, -1.16, 6.57], [3.5, -5.54, 7.2], [0.0, -3.98, 7.69], [-1.74, -1.86, 8.59], [-0.0, -2.94, 9.34], [-1.75, -4.14, 10.01], [0.0, -2.0, 11.04], [0.0, -0.36, 11.45], [3.5, -4.72, 11.98], [-1.75, -3.31, 12.74], [0.0, -3.06, 13.25], [0.0, -1.41, 13.64], [0.0, -3.88, 14.71], [0.0, -0.45, 15.35], [-1.75, -1.63, 16.0], [-1.75, -4.1, 17.07], [-1.75, -2.45, 17.46], [0.0, -2.2, 17.97], [3.5, -5.39, 18.73], [0.0, -0.53, 19.25], [-1.75, -3.49, 19.64], [0.0, -1.35, 20.7], [-1.75, -2.53, 21.35], [0.0, -3.71, 22.0], [-1.75, -1.57, 23.06], [0.0, -4.53, 23.45], [-1.75, -4.27, 23.97], [0.01, -2.91, 24.85], [-1.78, -2.63, 25.3], [3.46, -5.6, 25.67], [-1.95, -3.43, 26.73], [0.47, -4.79, 27.25], [0.02, -1.15, 27.81], [-0.0, -3.81, 28.75], [-0.09, -2.21, 29.14], [-1.59, -1.9, 29.87], [-1.75, -5.77, 6.57], [-3.49, -5.54, 7.2], [3.5, -3.98, 7.69], [1.75, -1.86, 8.59], [-1.75, -7.54, 9.34], [1.75, -4.14, 10.01], [-1.75, -6.6, 11.04], [-1.75, -4.96, 11.45], [-3.5, -4.72, 11.98], [1.75, -3.31, 12.74], [-1.75, -7.66, 13.25], [-1.75, -6.01, 13.64], [3.5, -3.88, 14.71], [-1.75, -5.06, 15.35], [1.75, -1.63, 16.0], [1.75, -4.1, 17.07], [1.75, -2.45, 17.46], [-1.75, -6.8, 17.97], [-3.5, -5.39, 18.73], [-1.75, -5.13, 19.25], [1.75, -3.49, 19.64], [-1.75, -5.96, 20.7], [1.75, -2.53, 21.35], [3.5, -3.71, 22.0], [1.75, -1.57, 23.06], [3.5, -4.53, 23.45], [1.75, -4.27, 23.97], [-1.73, -7.46, 24.69], [1.77, -2.62, 25.26], [-3.46, -5.6, 25.65], [1.94, -3.45, 26.71], [3.61, -4.59, 27.42], [-2.04, -5.75, 28.49], [3.46, -3.61, 29.21], [-1.79, -6.69, 29.81], [1.28, -1.82, 30.17], [1.75, -5.77, 6.57], [0.0, -5.54, 7.2], [-3.49, -3.98, 7.69], [0.0, -6.47, 8.59], [1.75, -7.54, 9.34], [0.0, -8.75, 10.01], [1.75, -6.6, 11.04], [1.75, -4.96, 11.45], [0.0, -4.72, 11.98], [0.0, -7.92, 12.74], [1.75, -7.66, 13.25], [1.75, -6.01, 13.64], [-3.5, -3.88, 14.71], [1.75, -5.06, 15.35], [0.0, -6.23, 16.0], [0.0, -8.7, 17.07], [0.0, -7.06, 17.46], [1.75, -6.8, 17.97], [0.0, -5.39, 18.73], [1.75, -5.13, 19.25], [0.0, -8.09, 19.64], [1.75, -5.96, 20.7], [0.0, -7.13, 21.35], [-3.5, -3.71, 22.0], [0.0, -6.17, 23.06], [-3.5, -4.53, 23.45], [0.0, -8.88, 23.97], [1.73, -7.47, 24.7], [-0.0, -7.24, 25.24], [-0.01, -5.58, 25.63], [-0.01, -8.0, 26.72], [-3.46, -4.68, 27.44], [1.85, -5.84, 28.22], [-3.62, -3.69, 29.21], [1.82, -6.75, 29.65], [0.04, -6.35, 30.22], [1.78, -4.32, 53.92], [-0.2, -2.11, 53.92], [3.41, -5.52, 53.47], [0.79, -3.22, 52.76], [4.43, -4.25, 52.25], [2.39, -2.18, 52.25], [-0.19, -2.2, 51.1], [1.77, -4.23, 51.1], [3.41, -3.22, 50.67], [0.79, -5.52, 49.75], [-2.63, -6.64, 49.45], [4.21, -4.4, 49.45], [1.59, -4.4, 48.02], [-0.01, -2.03, 48.02], [3.41, -5.52, 47.75], [0.79, -3.22, 46.78], [4.38, -4.24, 46.39], [2.44, -2.2, 46.39], [-0.18, -2.2, 45.2], [1.76, -4.24, 45.19], [3.41, -3.22, 44.8], [0.79, -5.52, 43.83], [-2.63, -6.64, 43.56], [4.21, -4.4, 43.56], [1.59, -4.4, 42.11], [-0.01, -2.03, 42.11], [3.41, -5.52, 41.84], [0.79, -3.22, 40.87], [4.38, -4.24, 40.48], [2.44, -2.2, 40.48], [-0.18, -2.2, 39.29], [1.76, -4.24, 39.28], [3.41, -3.22, 38.89], [0.79, -5.52, 37.92], [-2.63, -6.64, 37.65], [4.21, -4.4, 37.65], [1.55, -4.41, 36.15], [-0.02, -2.04, 36.2], [3.4, -5.52, 35.98], [0.76, -3.2, 34.94], [4.39, -4.27, 34.64], [2.42, -2.22, 34.54], [-0.21, -2.14, 33.35], [1.71, -4.19, 33.22], [3.5, -3.41, 33.01], [0.4, -5.44, 32.14], [-2.2, -6.62, 31.74], [4.46, -4.46, 31.88], [-3.46, -4.32, 53.92], [-0.2, -6.72, 53.92], [-1.83, -5.52, 53.47], [0.79, -7.82, 52.76], [-0.81, -4.25, 52.25], [2.39, -6.79, 52.25], [-0.19, -6.81, 51.1], [-3.47, -4.23, 51.1], [-1.83, -3.22, 50.67], [0.79, -0.92, 49.75], [2.61, -6.64, 49.45], [-1.03, -4.4, 49.45], [-3.66, -4.4, 48.02], [-0.01, -6.64, 48.02], [-1.83, -5.52, 47.75], [0.79, -7.82, 46.78], [-0.86, -4.24, 46.39], [2.44, -6.81, 46.39], [-0.18, -6.8, 45.2], [-3.49, -4.24, 45.19], [-1.83, -3.22, 44.8], [0.79, -0.92, 43.83], [2.62, -6.64, 43.56], [-1.04, -4.4, 43.56], [-3.66, -4.4, 42.11], [-0.01, -6.64, 42.11], [-1.83, -5.52, 41.84], [0.79, -7.82, 40.87], [-0.86, -4.24, 40.48], [2.44, -6.81, 40.48], [-0.18, -6.8, 39.29], [-3.49, -4.24, 39.28], [-1.83, -3.22, 38.89], [0.79, -0.92, 37.92], [2.62, -6.64, 37.65], [-1.04, -4.4, 37.65], [-3.64, -4.41, 36.22], [-0.01, -6.66, 36.25], [-1.82, -5.53, 35.88], [0.81, -7.81, 35.0], [-0.88, -4.21, 34.49], [2.42, -6.75, 34.59], [-0.2, -6.81, 33.53], [-3.44, -4.23, 33.4], [-1.94, -3.03, 32.9], [1.0, -1.0, 32.07], [2.15, -6.64, 31.72], [-1.12, -4.12, 31.67]], "largest_force_eV_per_A": 0.065}, "run_times": ["structure search with the learned potential PET-MAD and D3 (204 atoms): 580 s on 16 vCPUs (AMD EPYC).", "r²SCAN+rVV10 potentials and edges of a bulk crystal in our DFT code, 2 runs (9 to 12 atoms): 5 to 8 s each on 16 vCPUs (AMD EPYC).", "HSE06 band edges of a bulk crystal in our DFT code, 2 runs (9 to 12 atoms): 8 to 9 s each on 16 vCPUs (AMD EPYC).", "r²SCAN+rVV10 relaxation of a slab in our DFT code, 3 runs (96 to 204 atoms): 51 to 261 s each on 16 vCPUs (Intel Xeon).", "r²SCAN+rVV10 single point of a slab in our DFT code, 3 runs (96 to 204 atoms): 48 to 390 s each on 16 vCPUs (AMD EPYC, Intel Xeon)."]}